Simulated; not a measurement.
{"property": "structure and energy of a dislocation's core", "host": "GaP", "host_structure": "zinc-blende", "dislocation": "90° Shockley partial", "burgers_vector": "1/6⟨112⟩, 2.23 Å long", "line": "⟨110⟩", "glide_plane": "{111}", "form": "glide set, with the double-period reconstruction", "series": "The 90° Shockley partial by host and by form, and the dislocations of GaP.", "cell": "A periodic cell of 288 atoms, 7.7 Å long along the line, has two straight dislocations of opposite sign, joined by a ribbon of intrinsic stacking fault. Each lies 19 Å from the nearest other, and the cell was strained to cancel its mean stress, except along the line. The two cores are chemically unlike, and can carry opposite charges, which shifts each one's electrostatic potential.", "method": "Plane-wave PAW DFT, at 0 K, with no vibrations or spin–orbit coupling. Every run has a cutoff of 330 eV (the middle of its fade, and below the program's default for many elements) and Gaussian smearing of 0.01 eV. r²SCAN relaxed the structures, at its own lattice. The values in HSE06 and a dielectric-dependent r²SCAN hybrid (10.7% exact exchange, which is 1/ε∞ in r²SCAN) are single points on those. Each supercell's energy follows the DFT code's search for lower electronic states, magnetic ones included. Forces are under 0.005 eV/Å on a 1×1×2 k-mesh that is shifted by a quarter step. The final energies and bands are on Γ-centred meshes, of 1×1×6 in r²SCAN, and 1×1×4 in HSE06 and the dielectric-dependent r²SCAN hybrid.", "search": "Classical potentials, fitted to other crystals of this sort or to this one, relaxed 708 starts from elasticity, some after heating. DFT relaxed 3 of their low or well-known forms. The learned potential PET-MAD then relaxed 320 random leaps from the lowest, and DFT relaxed 3 of its other forms. Only neutral, stoichiometric cells of this period were tried.", "definition": "Energies are for each Å of one dislocation, as the mean of the two. The excess is over the same atoms in the perfect crystal, and depends on this cell. The core's energy is that less the array's anisotropic elastic energy and the fault's, such that a lone dipole of width d along x has 2 E_core + 2 K ln(d/b) + γd. So it depends on the choice of b as the core's radius. The excess volume is the cell's over the crystal's for the same atoms, at the crystal's length along the line. Forms are compared by the core's energy, with r²SCAN's elastic and fault energies in every method.", "known_errors": "This kind of calculation missed its check against measurements. Only 4 of 11 HSE06 level depths were within a factor of 1.5 (median error 61%), and those of partials in CdTe, ZnSe and GaN, which charge each other in these cells, were 680–850% too deep. r²SCAN matched 9 of 11 imaged forms, no better than guessing, missing AlN's edge and GaN's mixed core. Two spacings in CdTe were 1% and 11% too wide. Energies and bond lengths are unchecked. For the lowest forms of 12 partials and Lomer dislocations, a cell with 1.8 times the atoms changed the core's energy by 0.005 eV/Å (2%) on average, and the array's HSE06 gap by 0.05 eV (5%). Split and metallic cores can change several times as much. In 19 random cases, twice as many leaps from another seed found a lower form twice, by up to 0.015 eV/Å (4%), and once missed the first search's, by 0.07 eV/Å (12%). In 58 tests of r²SCAN, PBEsol and RPBE on small cells, these settings gave forces within 0.5% of those at 600 eV with the default cores.", "excess_energy_eV_per_ang": {"r²SCAN": 0.631, "HSE06": 0.63, "dielectric-dependent r²SCAN hybrid": 0.651}, "in_r²SCAN": {"core_energy_eV_per_ang": 0.222, "elastic_energy_eV_per_ang": 0.379, "prefactor_K_eV_per_ang": 0.186, "fault_energy_mJ_per_m2": 47, "excess_volume_ang3_per_ang": 0.5, "crystal": {"lattice_ang": {"a": 5.452}, "stiffness_GPa": {"C11": 142, "C12": 61, "C44": 73}}}, "forms": {"energy_over_r²SCAN's_lowest_form_eV_per_ang": {"glide set, with the double-period reconstruction": {"r²SCAN": 0.0, "HSE06": 0.0, "dielectric-dependent r²SCAN hybrid": 0.0}, "glide set, with the single-period reconstruction": {"r²SCAN": 0.051, "HSE06": 0.054, "dielectric-dependent r²SCAN hybrid": 0.052}, "P core: glide set, unreconstructed; Ga core: another bonding, which relaxed from the start 'glide set, unreconstructed'": {"r²SCAN": 0.078, "HSE06": 0.097, "dielectric-dependent r²SCAN hybrid": 0.088}}, "agreement": "No method puts another form more than 0.005 eV/Å below r²SCAN's lowest."}, "Kohn_Sham_levels": {"about": "In eV above the perfect crystal's valence edge, as the potential at the atoms farthest from the cores places it, and at the mesh's k-points. Each lowest_empty_level includes any fall that r²SCAN finds on a mesh with 3×3 points across the line, which catches valleys away from Γ. They include the shifts from the array's strain and its fault. Where has_gap is false, bands overlap or are partly filled. bands has up to four filled and four empty ones that reach into the gap (in a magnetic cell each is one spin's), each as its lowest and highest level, its filling, and at its end nearest mid-gap its shares within 2.3 bonds of the P core and the Ga core (where an even spread gives 0.11).", "r²SCAN": {"crystal's_gap": 1.85, "highest_filled_level": 0.45, "lowest_empty_level": 1.27, "has_gap": true}, "HSE06": {"crystal's_gap": 2.23, "highest_filled_level": 0.52, "lowest_empty_level": 1.72, "has_gap": true, "bands": [[0.08, 1.0, 0.03, 0.27], [-0.2, 0.12, 1.0, 0.01, 0.35], [0.21, 0.32, 1.0, 0.0, 0.83], [0.35, 0.52, 1.0, 0.01, 0.75], [1.72, 1.87, 0.0, 0.75, 0.0], [1.83, 2.01, 0.0, 0.71, 0.01], [1.92, 2.37, 0.0, 0.36, 0.01], [2.13, 2.46, 0.0, 0.4, 0.03]]}, "dielectric-dependent r²SCAN hybrid": {"crystal's_gap": 2.35, "highest_filled_level": 0.5, "lowest_empty_level": 1.77, "has_gap": true}}, "structure_in_r²SCAN": {"about": "z is along the line, and y normal to {111}. The atoms nearest to a core are given as element, x, y and z in Å from its middle, and Löwdin charge in e (less the cell's mean). Atoms count as bonded within 1.2 times the crystal's bond, and like ones that share no unlike neighbour within 1.22 times their covalent radii's sum and 1.4 bonds (1.5 if both lack a neighbour). A core is named after the element of most of its oddly bonded atoms.", "cell_ang": [[18.87, -18.94, 0.02], [21.13, 18.94, -0.03], [0.0, 0.0, 7.71]], "P core": {"period_ang": 7.71, "in_7.71_ang_of_line": {"rings_of_3_4_5_or_7_atoms": {"5": 4, "7": 8}, "atoms_without_their_four_usual_neighbours": {"P bonded to 3 Ga and 1 P": 4}}, "shortest_and_longest_bonds_ang": {"Ga–P": [2.29, 2.49], "P–P": [2.25, 2.25]}, "least_and_greatest_bond_angle_deg": [93, 133], "least_and_greatest_Voronoi_volume_percent_over_the_crystal's": [-6.4, 6.7], "atoms": ["P -0.57 -0.32 4.66 0.01", "P 0.82 -0.31 0.76 0.02", "Ga -0.59 0.66 2.39 0.11", "Ga 0.84 0.70 6.24 0.10", "Ga 0.21 -2.60 0.24 0.09", "Ga 0.00 -2.63 4.12 0.09", "P -2.64 -0.31 5.53 -0.01", "P -2.74 -0.17 1.88 -0.11", "P 2.88 -0.31 1.65 -0.02", "P 0.05 2.95 2.08 -0.12", "P 2.97 -0.17 5.70 -0.12", "P 0.24 3.00 5.94 -0.12", "P 1.16 -3.41 5.96 -0.10", "P 1.14 -3.43 2.19 -0.09", "Ga -3.59 0.68 7.60 0.11", "P -2.01 -3.30 0.03 -0.09", "Ga -3.84 0.68 3.76 0.10", "Ga -1.04 3.76 4.00 0.11", "Ga -1.03 3.77 0.10 0.12", "Ga 3.85 0.68 3.73 0.12", "Ga -3.06 -2.53 1.95 0.10", "Ga -3.10 -2.62 5.77 0.09", "P -2.11 -3.48 3.86 -0.10", "Ga 4.09 0.67 7.58 0.10", "Ga 3.29 -2.54 5.80 0.10", "Ga 3.30 -2.63 1.95 0.09", "Ga 2.39 3.73 1.94 0.12"]}, "Ga core": {"period_ang": 7.71, "in_7.71_ang_of_line": {"rings_of_3_4_5_or_7_atoms": {"5": 4, "7": 8}, "atoms_without_their_four_usual_neighbours": {"Ga bonded to 1 Ga and 3 P": 4}}, "shortest_and_longest_bonds_ang": {"Ga–P": [2.31, 2.51], "Ga–Ga": [2.46, 2.46]}, "least_and_greatest_bond_angle_deg": [93, 137], "least_and_greatest_Voronoi_volume_percent_over_the_crystal's": [-5.1, 8.3], "atoms": ["P 0.66 -0.20 3.52 -0.10", "P -0.86 -0.22 7.37 -0.11", "Ga 0.51 0.74 1.29 0.01", "Ga -0.71 0.73 5.16 0.00", "Ga 0.10 -2.49 3.77 0.12", "Ga -0.25 -2.51 7.62 0.13", "Ga 2.74 0.74 0.23 -0.02", "Ga 2.88 0.54 3.89 0.11", "P -0.13 2.97 5.68 -0.10", "P -0.10 2.98 1.82 -0.11", "Ga -2.93 0.73 4.10 0.00", "Ga -3.06 0.54 0.05 0.11", "P 1.11 -3.27 5.78 -0.11", "P 1.12 -3.27 1.79 -0.11", "P 3.74 -0.17 5.94 -0.09", "P -3.92 -0.18 2.10 -0.10", "P -2.30 -3.20 3.87 -0.12", "Ga -1.16 3.78 7.62 0.10", "Ga -1.17 3.81 3.77 0.11", "P 3.99 -0.23 1.98 -0.11", "P -2.48 -3.36 0.01 -0.11", "P -4.18 -0.23 5.86 -0.12", "P 3.09 2.92 3.81 -0.11", "Ga 3.43 -2.52 5.82 0.12", "Ga 2.07 3.73 5.75 0.10", "Ga 3.47 -2.54 1.90 0.12", "Ga 2.06 3.82 1.90 0.10", "P 3.16 3.04 7.70 -0.10", "Ga -3.60 -2.53 1.98 0.12", "P -3.32 2.93 7.69 -0.11", "Ga -3.64 -2.54 5.78 0.12"]}}, "run_times": ["r²SCAN relaxations of a clean dipole's atoms and cell, in the DFT code, 4 runs (288 atoms): 880 to 1,076 s each on 16 vCPUs (AMD EPYC).", "r²SCAN band edges of a clean dipole, in the DFT code, 2 runs (288 atoms): 75 to 117 s each on 16 vCPUs (AMD EPYC).", "r²SCAN band edges of a clean dipole, in the DFT code (288 atoms): 33 s on one H200.", "r²SCAN single point of a clean dipole, with a search for lower electronic states, in the DFT code (288 atoms): 25 s on one H200.", "HSE06 single point of a clean dipole, with a search for lower electronic states, in the DFT code (288 atoms): 48 s on one H100.", "dielectric-dependent r²SCAN hybrid single point of a clean dipole, with a search for lower electronic states, in the DFT code (288 atoms): 62 s on one H100.", "r²SCAN relaxations of the stacking fault alone, in the DFT code (12 atoms): 57 s on 8 vCPUs (AMD EPYC).", "a search for other forms of the cores, with the learned potential PET-MAD, 2 runs (288 atoms): 562 to 621 s each on 16 vCPUs (AMD EPYC).", "r²SCAN single point of the perfect supercell, with a search for lower electronic states, in the DFT code (288 atoms): 22 s on one H200.", "HSE06 single point of the perfect supercell, with a search for lower electronic states, in the DFT code (288 atoms): 38 s on one H100.", "dielectric-dependent r²SCAN hybrid single point of the perfect supercell, with a search for lower electronic states, in the DFT code (288 atoms): 58 s on one H200."]}